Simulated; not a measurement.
{"series": "Ge at the Σ3 (111)[1-10] symmetric tilt boundary of fcc metals", "what_changes": "the host", "about": "These values are gathered from the members' own records, and the series may have further members that aren't given here. A pair of members is compared in the methods that have both. The methods disagree on it if two put it in opposite orders, each by more than any stated margin, and it's otherwise too close to tell if one is within that margin. Signs are counted likewise. A percentage is null where the mean size is within the margin. Agreement between methods doesn't show that they're right.", "quantities": [{"quantity": "segregation energy, in eV: the guest's lowest form at the boundary less its lowest in the bulk, so negative where it's bound", "methods_and_checks": ["r²SCAN relaxations, from a learned potential's search, with the other methods as single points on those structures, scaled to their own lattices. They're at 0 K, with one guest in a small periodic cell. In our tests on 14 cases in metals, twice the area moved the lowest segregation energy by 0.04 eV on average (6% of the mean size, and at most 0.20 eV), and the change in the work of separation by 0.05 eV on average (5% of the mean size, and at most 0.39 eV). Harder searches on other potentials found a form over 0.05 eV lower, in the bulk or at the boundary, in none of 40 random cases, and on the faces in 1 of 40. This sort missed its lab check, of segregation energies in metals. Differences between guests' enthalpies in one metal were off by 0.43 eV, or 139% of their measured size. The median of three of our higher-energy boundaries stood for a polycrystal. Ours is the lowest site's energy at 0 K, while a measurement is made hot, and averages over many sites."], "members": [{"member": "Cu", "r²SCAN": -0.01, "PBEsol": -0.01, "RPBE": 0.0}, {"member": "Rh", "r²SCAN": -0.06, "PBEsol": -0.05, "RPBE": -0.05}], "agreement": {"margin": 0.05, "all methods": {"on_each_member's_sign": {"agree": 0, "disagree": 0, "too_close_to_tell": 2}, "on_each_pair's_order": {"agree": 0, "disagree": 0, "too_close_to_tell": 1}}, "PBEsol against r²SCAN": {"on_each_member's_sign": {"agree": 0, "disagree": 0, "too_close_to_tell": 2}, "on_each_pair's_order": {"agree": 0, "disagree": 0, "too_close_to_tell": 1}, "mean_difference": 0.005, "mean_absolute_difference_as_percent_of_the_mean_size": null, "mean_absolute_difference_in_changes_between_members_as_percent_of_their_mean_size": null}, "RPBE against r²SCAN": {"on_each_member's_sign": {"agree": 0, "disagree": 0, "too_close_to_tell": 2}, "on_each_pair's_order": {"agree": 0, "disagree": 0, "too_close_to_tell": 1}, "mean_difference": 0.01, "mean_absolute_difference_as_percent_of_the_mean_size": null, "mean_absolute_difference_in_changes_between_members_as_percent_of_their_mean_size": null}}}, {"quantity": "change in the ideal work of separation, in eV for each guest, when the boundary is parted into two free faces, with the guest in its lowest form on or just under either face", "methods_and_checks": ["r²SCAN relaxations, from a learned potential's search, with the other methods as single points on those structures, scaled to their own lattices. They're at 0 K, with one guest in a small periodic cell. In our tests on 14 cases in metals, twice the area moved the lowest segregation energy by 0.04 eV on average (6% of the mean size, and at most 0.20 eV), and the change in the work of separation by 0.05 eV on average (5% of the mean size, and at most 0.39 eV). Harder searches on other potentials found a form over 0.05 eV lower, in the bulk or at the boundary, in none of 40 random cases, and on the faces in 1 of 40. This sort passed its lab check, of the sign of a guest's effect on cohesion in metals. Most of those measurements are loose, and the size of the change is unchecked."], "members": [{"member": "Cu", "r²SCAN": -0.83, "PBEsol": -0.77, "RPBE": -0.64}, {"member": "Rh", "note": "In r²SCAN, on the faces, the cell without the guest is magnetic, which may be an artefact.", "r²SCAN": -0.86, "PBEsol": -0.9, "RPBE": -0.78}], "agreement": {"margin": 0.05, "all methods": {"on_each_member's_sign": {"agree": 2, "disagree": 0}, "on_each_pair's_order": {"agree": 0, "disagree": 0, "too_close_to_tell": 1}}, "PBEsol against r²SCAN": {"on_each_member's_sign": {"agree": 2, "disagree": 0}, "on_each_pair's_order": {"agree": 0, "disagree": 0, "too_close_to_tell": 1}, "mean_difference": 0.01, "mean_absolute_difference_as_percent_of_the_mean_size": 5.9, "mean_absolute_difference_in_changes_between_members_as_percent_of_their_mean_size": null}, "RPBE against r²SCAN": {"on_each_member's_sign": {"agree": 2, "disagree": 0}, "on_each_pair's_order": {"agree": 0, "disagree": 0, "too_close_to_tell": 1}, "mean_difference": 0.135, "mean_absolute_difference_as_percent_of_the_mean_size": 16.0, "mean_absolute_difference_in_changes_between_members_as_percent_of_their_mean_size": null}}}]}